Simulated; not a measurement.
{"step": "Si–H → H in one of that atom's back bonds, in a cell of charge −1", "site": "a dangling bond on Si, backed by three Si (a centre of the Pb family)", "place": "0.9 Å into the Si from interface 1, Si(001) under Si₄O₅N₂", "stack": "Si₄O₅N₂ on Si(001)", "series": ["H that leaves one passivated site, to end in a back bond (at H119, a dangling bond on Si, backed by three Si (a centre of the Pb family)) in a stack of Si₄O₅N₂ on Si(001), by the charge", "the step X–H → H in one of that atom's back bonds, in a cell of charge −1 (X is the site's own atom), at the dangling bonds in a stack of Si₄O₅N₂ on Si(001)"], "model": "The clean cell has 236 atoms and is 11.5 × 11.5 Å in the plane. It repeats 18 Å of Si and 11 Å of amorphous Si₄O₅N₂, with no vacuum. In the plane the Si has r²SCAN's lattice constant (a = 5.444 Å). The film is one small, fully bonded network of about 2.4 g/cm³, which stands in for the glass. The channel's atoms with one, two and three bonds to O or N number 4, 4 and 1 at interface 1, and 4, 5 and 3 at interface 2. The cell is one of 48 networks that were annealed by switching bonds under a model of springs, with six H atoms on chosen sorts of site. The learned potential PET-MAD relaxed the lowest, and r²SCAN chose among eight for a low energy, a clean gap, a small field in the channel and a usual density. The cell was aged until 47 anneals and pushes with PET-MAD proposed nothing that r²SCAN put 0.01 eV lower. r²SCAN then relaxed its atoms and its period. A real interface has many local structures, and this is only one.", "method": "Plane-wave PAW DFT, with waves that fade out about a cutoff of 510 eV and end at 561, the one k-point (¼, ¼, ¼) and 0.01 eV of Gaussian smearing. A model of springs sketched routes for this step, with its possible partners and the sides from which they meet. PET-MAD and another learned potential followed those, and proposed 3 routes. The meta-GGA r²SCAN took a single point at each one's top, and relaxed the ends of each, with all atoms free in a fixed lattice.", "no_result": "No barrier could be calculated, as no route that was tried had both two stable ends and a converged band.", "each_route_in_r²SCAN": ["Its end relaxed to the start's bonds, or most of the way.", "Its end relaxed to the start's bonds, or most of the way.", "Its end relaxed to the start's bonds, or most of the way."], "what_one_route's_ends_relaxed_to_in_r²SCAN": {"start": [{"atom": "H237", "bonds_angstrom": {"Si112": 1.498}}, {"atom": "Si112", "bonds_angstrom": {"H237": 1.498, "Si103": 2.32, "Si104": 2.344, "Si118": 2.347}, "bond_angles_degrees": [94.5, 98.1, 100.1, 114.7, 117.7, 122.5]}, {"atom": "Si118", "bonds_angstrom": {"N139": 1.737, "N129": 1.786, "N134": 1.837, "Si112": 2.347}, "bond_angles_degrees": [101.3, 102.9, 106.3, 113.8, 114.8, 117.2]}], "end": [{"atom": "H237", "bonds_angstrom": {"Si112": 1.495}}, {"atom": "Si112", "bonds_angstrom": {"H237": 1.495, "Si103": 2.32, "Si104": 2.343, "Si118": 2.344}, "bond_angles_degrees": [94.8, 96.0, 102.0, 114.8, 117.7, 122.3]}, {"atom": "Si118", "bonds_angstrom": {"N139": 1.738, "N129": 1.802, "N134": 1.823, "Si112": 2.344}, "bond_angles_degrees": [100.2, 104.9, 105.9, 113.9, 115.2, 115.2]}]}, "run_times": ["r²SCAN relaxation (236 atoms): 60 s on 16 vCPUs (AMD EPYC).", "r²SCAN single point with a search for lower states in the DFT code (236 atoms): 93 s on 16 vCPUs (AMD EPYC).", "sketches of the reaction's routes from a model of springs: 4 s on 2 vCPUs (Intel Xeon).", "searches for saddles and their ends with a learned potential, and not DFT (236 atoms): 13 s on one shared H100.", "search of the reaction's routes with the learned potential PET-MAD (236 atoms): 623 s on 16 vCPUs (Intel Xeon).", "r²SCAN single point, 3 runs (236 atoms): 58 to 126 s each on 16 vCPUs (AMD EPYC).", "r²SCAN relaxation of a reaction's end in the DFT code, 5 runs (236 atoms): 196 to 778 s each on 16 vCPUs (Intel Xeon)."]}